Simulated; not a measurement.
{"material": "amorphous Ta₄₄Si₂₄Al₁₉Sc₁₃ oxide", "family": "silicate, aluminate and oxynitride glasses", "design": {"Al": 19, "Mg": 0, "Sr": 0, "La": 0, "Y": 0, "Sc": 13, "Ta": 44, "Ti": 0, "nitrogen": 0}, "nominal_atomic_percent": {"Ta": 14.38, "Si": 7.84, "Al": 6.21, "Sc": 4.25, "O": 67.32}, "method": "One small cell of this glass, which a learned potential quenched from the melt. r²SCAN in the DFT code relaxed the atoms without spin, in a cell whose volume the potential had set, and HSE06 was run on the result. A gap lies between a cell's highest filled and lowest empty levels at Γ, so tail and defect states count. The formation energy is from the elements' crystals and O₂ and N₂ molecules, with no correction. The quench is many orders of magnitude faster than any real melt's, and the glass has no hydrogen or pores, so a deposited film may be denser or lighter. This composition may crystallise or unmix when it is really melted.", "check_against_measurements": "None of these values has been checked against measurements.", "atoms_in_the_cell": {"Al": 5, "O": 55, "Sc": 4, "Si": 7, "Ta": 11}, "shows_crystalline_order": false, "formation_energy_ev_per_atom": -3.063, "r2scan_gap_ev": 4.092, "hse06_gap_ev": 5.214, "relaxation": {"converged": true, "steps": 10, "energy_change_ev": -0.275, "largest_force_left_ev_per_angstrom": 0.02}, "structure_from_the_learned_potential": {"cubic_cell_side_angstrom": 10.534, "positions_angstrom": {"Al": [[8.566, 1.586, 3.442], [2.773, 8.148, 9.157], [6.664, 6.264, 2.372], [9.827, 1.959, 0.545], [0.003, 8.521, 7.538]], "O": [[1.577, 6.496, 3.892], [7.762, 9.545, 5.376], [8.156, 6.913, 6.64], [9.13, 2.611, 9.649], [6.162, 3.141, 0.709], [2.211, 5.267, 0.562], [10.116, 5.106, 0.543], [6.382, 4.843, 3.37], [0.969, 8.756, 8.98], [5.735, 8.256, 5.36], [5.683, 2.553, 4.086], [1.165, 1.165, 2.703], [9.199, 2.486, 2.085], [2.259, 0.024, 0.493], [3.685, 6.415, 5.181], [8.387, 5.979, 2.046], [5.778, 6.917, 7.683], [0.929, 2.894, 0.448], [2.366, 8.905, 4.614], [8.878, 9.238, 7.639], [6.156, 9.72, 7.9], [6.205, 4.457, 5.968], [3.503, 3.382, 5.141], [4.755, 4.597, 8.807], [3.575, 9.452, 8.304], [3.686, 1.895, 2.718], [3.676, 7.613, 2.757], [7.809, 6.313, 10.055], [7.471, 0.289, 3.074], [3.626, 2.908, 0.384], [3.443, 4.882, 2.779], [0.053, 6.654, 7.183], [2.587, 6.699, 8.059], [5.366, 5.841, 1.186], [4.815, 1.16, 9.079], [10.108, 0.233, 0.344], [7.738, 1.462, 6.629], [9.448, 5.538, 4.81], [2.274, 0.928, 4.92], [4.237, 7.316, 10.084], [9.823, 7.771, 0.531], [1.753, 4.851, 6.331], [0.854, 3.862, 3.606], [0.984, 4.686, 8.852], [0.622, 9.231, 2.525], [0.271, 9.53, 6.027], [6.554, 7.971, 2.731], [8.15, 3.132, 4.321], [2.16, 7.93, 0.452], [9.757, 0.708, 4.508], [4.881, 10.463, 3.964], [6.8, 3.028, 8.525], [4.524, 0.819, 6.537], [10.074, 1.528, 7.353], [9.1, 4.455, 7.222]], "Sc": [[4.879, 3.542, 2.224], [9.49, 4.409, 3.173], [4.664, 5.46, 6.74], [5.855, 6.2, 9.607]], "Si": [[9.281, 5.821, 6.35], [9.024, 6.358, 0.563], [6.646, 3.771, 4.596], [1.416, 5.698, 7.639], [4.707, 10.512, 7.95], [0.961, 4.49, 10.462], [2.872, 7.453, 4.184]], "Ta": [[6.874, 8.308, 6.828], [0.596, 9.206, 0.59], [1.018, 10.258, 4.136], [2.369, 1.649, 1.343], [8.584, 2.763, 7.897], [9.146, 0.195, 6.361], [5.258, 2.913, 9.647], [6.439, 9.445, 3.877], [2.276, 4.718, 4.382], [4.064, 1.51, 4.827], [3.466, 6.567, 1.187]]}}, "structure_relaxed_by_dft": {"cubic_cell_side_angstrom": 10.534, "positions_angstrom": {"Al": [[8.598, 1.604, 3.448], [2.756, 8.129, 9.161], [6.637, 6.274, 2.396], [9.825, 1.975, 0.534], [0.008, 8.53, 7.536]], "O": [[1.626, 6.465, 3.84], [7.754, 9.582, 5.396], [8.125, 6.899, 6.515], [9.112, 2.686, 9.668], [6.189, 3.189, 0.651], [2.254, 5.247, 0.483], [10.151, 5.165, 0.534], [6.343, 4.837, 3.352], [0.947, 8.753, 9.003], [5.761, 8.256, 5.393], [5.697, 2.53, 4.07], [1.147, 1.125, 2.729], [9.217, 2.508, 2.085], [2.275, 0.039, 0.564], [3.709, 6.394, 5.187], [8.368, 5.969, 2.038], [5.797, 6.93, 7.719], [0.929, 2.907, 0.433], [2.377, 8.877, 4.586], [8.875, 9.218, 7.624], [6.114, 9.744, 7.873], [6.221, 4.449, 5.951], [3.502, 3.364, 5.136], [4.815, 4.607, 8.785], [3.539, 9.454, 8.316], [3.656, 1.862, 2.762], [3.718, 7.596, 2.756], [7.83, 6.348, 10.039], [7.495, 0.305, 3.098], [3.664, 2.858, 0.419], [3.454, 4.856, 2.743], [0.025, 6.655, 7.182], [2.548, 6.707, 8.033], [5.372, 5.9, 1.171], [4.779, 1.129, 9.142], [10.138, 0.25, 0.368], [7.766, 1.521, 6.542], [9.525, 5.526, 4.8], [2.278, 0.889, 4.935], [4.216, 7.296, 10.068], [9.794, 7.808, 0.578], [1.691, 4.865, 6.275], [0.85, 3.861, 3.533], [0.959, 4.679, 8.821], [0.623, 9.227, 2.54], [0.265, 9.511, 6.007], [6.592, 7.978, 2.776], [8.158, 3.172, 4.296], [2.156, 7.918, 0.482], [9.78, 0.735, 4.54], [4.894, 10.444, 4.017], [6.781, 2.888, 8.509], [4.477, 0.868, 6.581], [10.019, 1.443, 7.507], [9.062, 4.45, 7.197]], "Sc": [[4.873, 3.478, 2.206], [9.496, 4.437, 3.163], [4.745, 5.517, 6.731], [5.87, 6.205, 9.628]], "Si": [[9.271, 5.817, 6.332], [9.018, 6.378, 0.577], [6.634, 3.771, 4.562], [1.395, 5.689, 7.607], [4.669, 10.523, 7.982], [0.962, 4.502, 10.433], [2.906, 7.422, 4.179]], "Ta": [[6.89, 8.336, 6.843], [0.59, 9.2, 0.614], [1.034, 10.226, 4.177], [2.329, 1.659, 1.386], [8.552, 2.765, 7.906], [9.142, 0.219, 6.377], [5.216, 2.91, 9.654], [6.472, 9.471, 3.892], [2.269, 4.686, 4.341], [4.063, 1.513, 4.838], [3.452, 6.561, 1.193]]}}, "run_times": ["a learned potential's quench at 7 K/ps in LAMMPS, 4 melts to a run, 4 runs (398 to 401 atoms): 2,949 to 3,290 s each on 4 vCPUs (AMD EPYC, Intel Xeon).", "a learned potential's quench of 6 small cells in LAMMPS (80 atoms): 197 s on 4 vCPUs (AMD EPYC).", "r²SCAN relaxation, 6 runs (79 to 82 atoms): 25 to 195 s each on 16 vCPUs (AMD EPYC, Intel Xeon).", "r²SCAN single point, 6 runs (79 to 82 atoms): 9 to 17 s each on 16 vCPUs (AMD EPYC, Intel Xeon).", "HSE06 single point, 6 runs (79 to 82 atoms): 15 to 38 s each on 16 vCPUs (AMD EPYC, Intel Xeon)."]}